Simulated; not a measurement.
{"formula": "AgInSnTe4", "space_group": "I-4", "property": "band gap", "method": {"name": "HSE06, without phonons or spin–orbit coupling, but for the values that name the coupling", "program": "dft", "known_error": "In our tests on 80 compounds of Cu or Ag, HSE06 missed the measured gap by 0.35 eV on average, and was usually too narrow."}, "notes": ["The change that spin–orbit coupling makes to the gap is from HSE06 made self-consistent with it."], "structure": {"cell": {"a": 6.244, "c": 12.245}, "sites": [["Ag", "2a", 0, 0, 0], ["In", "2c", 0, 0.5, 0.25], ["Sn", "2b", 0, 0, 0.5], ["Te", "8g", 0.2207, 0.2768, 0.6371]], "relaxed_in": "r²SCAN+rVV10", "starting_structure": "a guess, made by putting other elements into another crystal's structure, and relaxing or resizing it with learned potentials"}, "values": {"band_gap_eV": 1.31, "gap_type": "direct", "valence_top_at": "Γ", "conduction_bottom_at": "Γ", "least_direct_gap_eV": 1.31, "band_gap_with_spin_orbit_eV": 1.0, "least_direct_gap_with_spin_orbit_eV": 1.0}, "ground_state": {"method": "r²SCAN+rVV10", "program": "dft", "energy_above_hull_meV_per_atom": 5, "band_gap_eV": 0.94, "band_gap_with_spin_orbit_eV": 0.69, "magnetic_order": "none"}, "run_times": {"this_property": ["HSE06 single point with band energies (7 atoms, 75 k-points, bands at 3 k-points): 43 s on 16 vCPUs (AMD EPYC).", "HSE06 single point (7 atoms, 75 k-points): 33 s on 16 vCPUs (AMD EPYC).", "HSE06 single point (7 atoms, 16 k-points): 11 s on 16 vCPUs (AMD EPYC).", "HSE06+SOC single point (7 atoms, 16 k-points): 42 s on 16 vCPUs (AMD EPYC).", "Together these used 34 vCPU-minutes."]}}